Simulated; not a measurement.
{"material": "Fm-3m LaAs(100) on C2/m As₂Te₃(201)", "family": "junctions of semiconductors and insulators", "design": {"substrate": "As2Te3", "film": "LaAs", "fit": 1}, "method": "Our DFT code. r²SCAN+rVV10 with PAW at 480 eV and a dipole correction, on two stoichiometric slabs that meet at one interface, in vacuum. A metal's slab is about 12 Å thick, and another's about 18 to 22 Å, or less in the densest crystals. The learned potential PET-MAD, with D3, thins the strained film, relaxes each slab's far face, and searches the placings of a few stored endings. It moves a magnetic metal, and some other magnets, only as a whole, and those thin as a usual metal does. For up to three pairs of endings, DFT then relaxes up to 6 Å on each side of the interface, with the rest of the film rigid, and the same atoms of each slab alone. The values are those of the pair with the highest work of separation less the cost of its two cuts, which is the potential's less what the bare slabs gain in DFT. Band edges are the unstrained bulk crystals' in HSE06, plus spin–orbit shifts from r²SCAN in VASP where an element is as heavy as Cu (in a magnet, only with Se, Br, Te or I). They are lined up by the atoms' potentials in each slab's middle, and followed to the interface along any field there. Where a metal's carriers enter r²SCAN's own bands, they are read just behind the relaxed atoms. The crystals were relaxed once beforehand in VASP's r²SCAN+rVV10, and PET-MAD ranked their faces.", "check_against_measurements": {"summary": "The valence offsets were compared with published measurements on 103 pairs, whatever face was measured, and the conduction offsets on 40, many of them derived from measured gaps. They were 0.91 and 0.93 eV off (root mean square). Half of the valence offsets were within 0.38 eV, but 19 missed by over 1 eV, and the worst by 3.9 eV. Sorted afterwards, those with a face that is said to be made neutral by a partly filled plane, or with a warning of a field, did no better than predicting no change, and those with a gap of over 6 eV were about 1.2 eV off. The work and the dipole are unchecked. About a fifth of the library was added after this comparison: most of its magnets, ordered alloys and semimetals, every crystal of over 24 atoms, and those with Pr, Nd or a noble gas.", "properties": {"valence offset": {"bar": "missed, with a mean error in a change of 0.92 eV, against a bar of 0.35 and 1.76 for predicting no change", "least_change_taken_as_resolved": "0.95 eV"}, "conduction offset": {"bar": "missed, with a mean error in a change of 0.70 eV, against a bar of 0.35 and 1.42 for predicting no change", "least_change_taken_as_resolved": "0.95 eV"}}}, "known_limit": "Our DFT code often warns that a k-mesh, which is shifted off Γ, lacks the crystal's symmetry. For 107 bulk crystals with that warning, the HSE06 gaps were within 0.1 eV of VASP's. Its effect on the slabs is untested.", "no_result": "LaAs has no gap in HSE06 with spin–orbit coupling.", "run_times": ["r²SCAN+rVV10 potentials and edges of a bulk crystal in our DFT code, 2 runs (2 to 10 atoms): 5 to 6 s each on 16 vCPUs (AMD EPYC).", "HSE06 band edges of a bulk crystal in our DFT code, 2 runs (2 to 10 atoms): 5 to 19 s each on 16 vCPUs (AMD EPYC).", "structure search with the learned potential PET-MAD and D3 (248 atoms): 444 s on 16 vCPUs (AMD EPYC)."]}